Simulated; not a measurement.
{"material": "amorphous Al₅₀Si₅₀ oxynitride with 27% N", "family": "silicate, aluminate and oxynitride glasses", "design": {"Al": 50, "Mg": 0, "Sr": 0, "La": 0, "Y": 0, "Sc": 0, "Ta": 0, "Ti": 0, "nitrogen": 27}, "nominal_atomic_percent": {"Al": 19.67, "Si": 19.67, "O": 44.28, "N": 16.38}, "method": "One small cell of this glass, which a learned potential quenched from the melt. r²SCAN in the DFT code relaxed the atoms without spin, in a cell whose volume the potential had set, and HSE06 was run on the result. A gap lies between a cell's highest filled and lowest empty levels at Γ, so tail and defect states count. The formation energy is from the elements' crystals and O₂ and N₂ molecules, with no correction. The quench is many orders of magnitude faster than any real melt's, and the glass has no hydrogen or pores, so a deposited film may be denser or lighter. This composition may crystallise, unmix or lose nitrogen when it is really melted.", "check_against_measurements": "None of these values has been checked against measurements.", "atoms_in_the_cell": {"Al": 15, "N": 13, "O": 35, "Si": 16}, "shows_crystalline_order": false, "formation_energy_ev_per_atom": -2.422, "r2scan_gap_ev": 3.651, "hse06_gap_ev": 4.6, "relaxation": {"converged": true, "steps": 5, "energy_change_ev": -0.08, "largest_force_left_ev_per_angstrom": 0.057}, "structure_from_the_learned_potential": {"cubic_cell_side_angstrom": 9.874, "positions_angstrom": {"Al": [[6.129, 7.529, 1.337], [4.203, 5.722, 8.015], [0.897, 8.839, 9.695], [2.265, 3.672, 7.229], [6.426, 0.986, 4.777], [2.348, 5.496, 5.299], [7.233, 5.921, 8.44], [3.706, 0.17, 2.987], [5.966, 4.422, 0.282], [1.596, 2.236, 4.661], [3.725, 0.937, 5.639], [2.071, 8.848, 4.697], [3.815, 5.038, 2.442], [8.893, 8.332, 7.583], [8.486, 3.054, 5.136]], "N": [[4.281, 4.667, 9.531], [7.738, 9.667, 4.292], [7.284, 1.311, 8.672], [8.886, 4.845, 4.957], [8.466, 7.032, 2.937], [2.436, 0.797, 4.109], [9.302, 4.134, 2.37], [8.742, 6.353, 7.578], [2.313, 4.423, 1.572], [6.799, 8.732, 7.423], [0.436, 8.82, 3.905], [6.964, 2.625, 4.307], [6.833, 3.303, 1.442]], "O": [[4.655, 6.574, 2.039], [5.832, 6.228, 7.375], [1.025, 4.783, 6.548], [4.682, 3.616, 2.912], [9.005, 3.241, 9.61], [3.632, 5.838, 4.064], [3.582, 2.19, 0.476], [4.869, 7.638, 5.361], [3.473, 7.296, 8.085], [6.01, 7.99, 3.143], [4.687, 0.335, 8.719], [5.506, 1.071, 6.434], [0.69, 7.96, 1.28], [2.823, 9.376, 6.387], [9.081, 9.275, 9.219], [1.025, 6.174, 3.204], [8.654, 3.365, 6.984], [2.183, 0.089, 9.614], [4.886, 0.585, 4.181], [9.717, 1.716, 4.84], [6.771, 5.11, 3.312], [9.498, 9.448, 6.368], [1.683, 3.948, 4.132], [3.437, 4.878, 6.662], [7.318, 7.193, 5.319], [6.653, 6.192, 0.232], [0.999, 8.075, 8.085], [6.867, 4.131, 8.595], [6.901, 9.026, 0.744], [1.986, 7.214, 5.751], [8.607, 1.289, 1.268], [3.316, 8.339, 3.503], [4.226, 9.745, 1.391], [2.6, 2.305, 6.191], [1.897, 3.472, 8.856]], "Si": [[3.653, 0.616, 0.081], [2.354, 7.99, 7.19], [4.516, 7.247, 3.724], [7.945, 2.89, 8.432], [6.131, 7.549, 6.392], [8.489, 2.972, 1.283], [7.907, 0.272, 0.148], [6.272, 3.533, 3.059], [0.228, 7.584, 2.762], [9.298, 5.139, 6.555], [9.333, 9.87, 4.828], [2.967, 3.681, 0.169], [7.465, 8.037, 3.937], [1.078, 4.594, 2.673], [8.383, 5.343, 3.42], [6.058, 0.353, 7.842]]}}, "structure_relaxed_by_dft": {"cubic_cell_side_angstrom": 9.874, "positions_angstrom": {"Al": [[6.095, 7.558, 1.333], [4.205, 5.727, 8.032], [0.92, 8.848, 9.691], [2.246, 3.665, 7.249], [6.427, 0.97, 4.734], [2.35, 5.493, 5.313], [7.24, 5.932, 8.458], [3.702, 0.172, 2.966], [5.962, 4.421, 0.287], [1.594, 2.235, 4.675], [3.728, 0.943, 5.617], [2.08, 8.866, 4.692], [3.797, 5.042, 2.441], [8.912, 8.342, 7.582], [8.482, 3.057, 5.116]], "N": [[4.277, 4.675, 9.557], [7.745, 9.659, 4.276], [7.283, 1.311, 8.68], [8.86, 4.852, 4.956], [8.479, 7.034, 2.932], [2.438, 0.807, 4.101], [9.295, 4.125, 2.377], [8.738, 6.361, 7.578], [2.305, 4.387, 1.575], [6.806, 8.72, 7.419], [0.43, 8.791, 3.937], [6.963, 2.618, 4.298], [6.826, 3.307, 1.444]], "O": [[4.629, 6.59, 2.043], [5.839, 6.217, 7.379], [1.004, 4.77, 6.56], [4.674, 3.622, 2.905], [9.001, 3.24, 9.616], [3.632, 5.829, 4.073], [3.62, 2.184, 0.478], [4.881, 7.609, 5.368], [3.483, 7.307, 8.074], [6.012, 7.978, 3.156], [4.701, 0.331, 8.707], [5.529, 1.065, 6.42], [0.715, 7.978, 1.285], [2.832, 9.372, 6.368], [9.091, 9.277, 9.237], [1.031, 6.169, 3.184], [8.638, 3.373, 6.982], [2.192, 0.108, 9.587], [4.88, 0.593, 4.161], [9.711, 1.715, 4.833], [6.763, 5.108, 3.311], [9.474, 9.488, 6.378], [1.665, 3.955, 4.144], [3.421, 4.873, 6.689], [7.332, 7.178, 5.315], [6.628, 6.214, 0.234], [1.006, 8.075, 8.078], [6.873, 4.141, 8.603], [6.905, 9.042, 0.742], [1.98, 7.211, 5.757], [8.611, 1.292, 1.282], [3.325, 8.342, 3.504], [4.227, 9.726, 1.371], [2.588, 2.309, 6.196], [1.901, 3.459, 8.878]], "Si": [[3.669, 0.618, 0.065], [2.366, 7.996, 7.183], [4.516, 7.24, 3.734], [7.944, 2.893, 8.438], [6.148, 7.526, 6.388], [8.478, 2.979, 1.285], [7.921, 0.285, 0.158], [6.264, 3.538, 3.065], [0.24, 7.593, 2.76], [9.274, 5.134, 6.558], [9.329, 9.861, 4.825], [2.98, 3.663, 0.174], [7.476, 8.029, 3.939], [1.074, 4.583, 2.668], [8.366, 5.349, 3.414], [6.069, 0.342, 7.825]]}}, "run_times": ["a learned potential's quench at 7 K/ps in LAMMPS, 4 melts to a run, 4 runs (399 atoms): 4,058 to 4,537 s each on 4 vCPUs (AMD EPYC).", "a learned potential's quench of 6 small cells in LAMMPS (79 atoms): 208 s on 4 vCPUs (AMD EPYC).", "r²SCAN relaxation, 6 runs (79 to 81 atoms): 18 to 45 s each on 16 vCPUs (Intel Xeon).", "r²SCAN single point, 6 runs (79 to 81 atoms): 7 to 14 s each on 16 vCPUs (Intel Xeon).", "HSE06 single point, 6 runs (79 to 81 atoms): 21 to 33 s each on 16 vCPUs (Intel Xeon)."]}